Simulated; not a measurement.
{"series": "The slip by 1/2[1 -1 0] on (1 1 1), in the shuffle set in diamond-cubic Si, by free carriers", "what_changes": "the free carriers", "about": "These values are gathered from the members' own records, and the series may have further members that aren't given here. A pair of members is compared in the methods that have both. The methods disagree on it if two put it in opposite orders, each by more than any stated margin, and it's otherwise too close to tell if one is within that margin. Signs are counted likewise. A percentage is null where the mean size is within the margin. Agreement between methods doesn't show that they're right.", "quantities": [{"quantity": "the highest energy on the straight path, in mJ/m²", "methods_and_checks": [{"for": ["10×10²⁰ free electrons per cm³", "2×10²⁰ free electrons per cm³", "2×10²⁰ free holes per cm³", "10×10²⁰ free holes per cm³"], "about": "r²SCAN relaxed a member in the DFT code, with plane waves and PAW, and any other functional is a single point on that structure, scaled to its own volume but for HSE06 and TASK. The carriers have a uniform background of opposite charge in place of dopants, in the neutral crystal's lattice. The smearing weakens their binding, and a deep level can draw only on the carriers of this short cell. The energy of slip hasn't been checked against measurements. The effect of strain or of carriers hasn't been checked against measurements."}, {"for": ["none"], "about": "r²SCAN relaxed a member in the DFT code, with plane waves and PAW, and any other functional is a single point on that structure, scaled to its own volume but for HSE06 and TASK. The energy of slip hasn't been checked against measurements."}], "members": [{"member": "10×10²⁰ free electrons per cm³", "note": "In HSE06 the DFT code warned of gap_may_close. That is a numerical caution on a cell with little or no gap, and not a finding.", "r2SCAN": 1580.0, "HSE06": 1613.0, "PBEsol": 1305.0, "LDA": 1339.0}, {"member": "2×10²⁰ free electrons per cm³", "note": "In HSE06 the DFT code warned of gap_may_close. That is a numerical caution on a cell with little or no gap, and not a finding.", "r2SCAN": 1780.0, "HSE06": 1845.0, "PBEsol": 1435.0, "LDA": 1468.0}, {"member": "none", "note": "In HSE06 the DFT code warned of small_band_overlap. That is a numerical caution on a cell with little or no gap, and not a finding.", "r2SCAN": 1842.0, "HSE06": 1927.0, "PBEsol": 1479.0, "LDA": 1512.0}, {"member": "2×10²⁰ free holes per cm³", "note": "In HSE06 the DFT code warned of gap_may_close. That is a numerical caution on a cell with little or no gap, and not a finding.", "r2SCAN": 1819.0, "HSE06": 1890.0, "PBEsol": 1455.0, "LDA": 1488.0}, {"member": "10×10²⁰ free holes per cm³", "r2SCAN": 1758.0, "HSE06": 1802.0, "PBEsol": 1404.0, "LDA": 1438.0}], "agreement": {"margin": 5.0, "all methods": {"on_each_member's_sign": {"agree": 5, "disagree": 0}, "on_each_pair's_order": {"agree": 10, "disagree": 0}}, "HSE06 against r2SCAN": {"on_each_member's_sign": {"agree": 5, "disagree": 0}, "on_each_pair's_order": {"agree": 10, "disagree": 0}, "mean_difference": 59.6, "mean_absolute_difference_as_percent_of_the_mean_size": 3.4, "mean_absolute_difference_in_changes_between_members_as_percent_of_their_mean_size": 22.4}, "PBEsol against r2SCAN": {"on_each_member's_sign": {"agree": 5, "disagree": 0}, "on_each_pair's_order": {"agree": 10, "disagree": 0}, "mean_difference": -340.0, "mean_absolute_difference_as_percent_of_the_mean_size": 19.4, "mean_absolute_difference_in_changes_between_members_as_percent_of_their_mean_size": 33.5}, "LDA against r2SCAN": {"on_each_member's_sign": {"agree": 5, "disagree": 0}, "on_each_pair's_order": {"agree": 10, "disagree": 0}, "mean_difference": -307.0, "mean_absolute_difference_as_percent_of_the_mean_size": 17.5, "mean_absolute_difference_in_changes_between_members_as_percent_of_their_mean_size": 33.8}}}, {"quantity": "the highest energy on the path that relaxes sideways, in mJ/m²", "methods_and_checks": [{"for": ["10×10²⁰ free electrons per cm³", "2×10²⁰ free electrons per cm³", "2×10²⁰ free holes per cm³", "10×10²⁰ free holes per cm³"], "about": "r²SCAN relaxed a member in the DFT code, with plane waves and PAW, and any other functional is a single point on that structure, scaled to its own volume but for HSE06 and TASK. The carriers have a uniform background of opposite charge in place of dopants, in the neutral crystal's lattice. The smearing weakens their binding, and a deep level can draw only on the carriers of this short cell. The energy of slip hasn't been checked against measurements. The effect of strain or of carriers hasn't been checked against measurements."}, {"for": ["none"], "about": "r²SCAN relaxed a member in the DFT code, with plane waves and PAW, and any other functional is a single point on that structure, scaled to its own volume but for HSE06 and TASK. The energy of slip hasn't been checked against measurements."}], "members": [{"member": "10×10²⁰ free electrons per cm³", "note": "In HSE06 the DFT code warned of gap_may_close. That is a numerical caution on a cell with little or no gap, and not a finding.", "r2SCAN": 1502.0, "HSE06": 1535.0, "PBEsol": 1221.0, "LDA": 1253.0}, {"member": "2×10²⁰ free electrons per cm³", "note": "In HSE06 the DFT code warned of gap_may_close. That is a numerical caution on a cell with little or no gap, and not a finding.", "r2SCAN": 1707.0, "HSE06": 1771.0, "PBEsol": 1360.0, "LDA": 1391.0}, {"member": "none", "note": "In HSE06 the DFT code warned of small_band_overlap. That is a numerical caution on a cell with little or no gap, and not a finding.", "r2SCAN": 1771.0, "HSE06": 1855.0, "PBEsol": 1405.0, "LDA": 1436.0}, {"member": "2×10²⁰ free holes per cm³", "note": "In HSE06 the DFT code warned of gap_may_close. That is a numerical caution on a cell with little or no gap, and not a finding.", "r2SCAN": 1751.0, "HSE06": 1821.0, "PBEsol": 1385.0, "LDA": 1416.0}, {"member": "10×10²⁰ free holes per cm³", "r2SCAN": 1699.0, "HSE06": 1742.0, "PBEsol": 1344.0, "LDA": 1376.0}], "agreement": {"margin": 5.0, "all methods": {"on_each_member's_sign": {"agree": 5, "disagree": 0}, "on_each_pair's_order": {"agree": 10, "disagree": 0}}, "HSE06 against r2SCAN": {"on_each_member's_sign": {"agree": 5, "disagree": 0}, "on_each_pair's_order": {"agree": 10, "disagree": 0}, "mean_difference": 58.8, "mean_absolute_difference_as_percent_of_the_mean_size": 3.5, "mean_absolute_difference_in_changes_between_members_as_percent_of_their_mean_size": 21.9}, "PBEsol against r2SCAN": {"on_each_member's_sign": {"agree": 5, "disagree": 0}, "on_each_pair's_order": {"agree": 10, "disagree": 0}, "mean_difference": -343.0, "mean_absolute_difference_as_percent_of_the_mean_size": 20.3, "mean_absolute_difference_in_changes_between_members_as_percent_of_their_mean_size": 32.0}, "LDA against r2SCAN": {"on_each_member's_sign": {"agree": 5, "disagree": 0}, "on_each_pair's_order": {"agree": 10, "disagree": 0}, "mean_difference": -312.0, "mean_absolute_difference_as_percent_of_the_mean_size": 18.5, "mean_absolute_difference_in_changes_between_members_as_percent_of_their_mean_size": 32.4}}}]}